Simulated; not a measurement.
{"series": "Thermal ALD from Co(iPr-dad)2 and SiH3Cl", "what_changes": "the film or its face", "about": "These values are gathered from the members' own records, and the series may have further members that aren't given here. A pair of members is compared in the methods that have both. The methods disagree on it if two put it in opposite orders, each by more than any stated margin, and it's otherwise too close to tell if one is within that margin. Signs are counted likewise. A percentage is null where the mean size is within the margin. Agreement between methods doesn't show that they're right.", "quantities": [{"quantity": "the lowest temperature at which one dose of the precursor by itself leaves a C atom a nm² in broken ligands, in K", "methods_and_checks": ["Our own mean-field simulations of thermal ALD on one face of the film, every 25 °C from 50 to 650 °C, with rate constants from plane-wave DFT: rev-vdW-DF2's structures and vibrations, and each functional's single points. Doses are 10 Pa of the precursor for 2 s and 100 Pa of each co-reactant for 10 s. optB88-vdW is close kin to rev-vdW-DF2, and RPBE has no dispersion, which can give a molecule a false barrier to landing. The model has only the film's own surface and buries free carbon only where a quantity says so, so it can miss the decomposition that ends a real window. It assumes that by-products never return, so that an uphill cycle can run, that a dose of Si or B limits itself, and that just one layer of a compound film can react in a cycle, and mixes freely. It also assumes that H and a co-reactant's own species don't crowd the precursor's, though in DFT's layers they do. Many windows rest on that, so a note gives rev-vdW-DF2's value with shared crowding where it differs. Each cycle has its own list of steps, whose choice can change a carbon-bearing precursor's growth hundreds of times, and decide whether there is any. A full layer can jam, since a step's products need their whole size in it, which can give a false lack of growth. Growth can be very sensitive to those sizes: making one residue 7% smaller cut one cycle's a hundredfold, and giving fragments that differ only in H their own sizes, in place of one, moved some onsets by over 200 K, in several functionals alike. Growth counts as the film's where it's near its composition, the precursor doesn't go on depositing with its residues, and no one foreign solid stays favoured, with over one atom a nm² of its foreign elements on the face, through all the doses (in unlimited growth, the precursor's) of the last cycle, or of most of the last ones where they swing. One usually is after some dose, so a real film may be impure. Growth doesn't count as self-limited where a longer dose of the precursor, or of a co-reactant with Al or Zn, was found to raise the deposit steeply, to several layers. All four functionals put every checked deposition from a halide, a carbonyl or RuO4 too far uphill, by about half of its enthalpy's mean size, so a lack of growth, or etching, may be false even where they agree. This model missed our pass mark against published processes (70% of each outcome right, and temperatures within 50 K, better than guessing their median and 75% in order). So did an earlier version, whose cases guided its changes. It ran at its own doses, on flat faces, and is fitted to no case, but wasn't built blind to any. Growth counted, self-limited or not, at any temperature that the paper tried, unless one foreign solid stayed favoured. The figures are rev-vdW-DF2's. Its new cases are too few for a pass. Of 6 processes that grew the metal, it grew it in 3, but all of those are just old cases with one more dose. In 6 that grew an oxide or a nitride, it grew no metal, but nothing else either. For 7 precursors, its temperatures of decomposition were a mean 219 K from the published ones (42% of the absolute temperature; +162 K with its sign), or 120 K (23%; +40 K) if their carbon can become graphite, against 85 K for guessing their median. Many of the published ones are only upper bounds, and one is disputed. On the old cases, which are no test of the changes, it grew the metal in 19 of the 24 that did (RPBE in 4, and rev-vdW-DF2 in 2 if every adsorbate crowds every other), and wrongly in 3 of the 11 that didn't. It was off by 78 K (16%; +58 K) in 18 lowest reported temperatures of growth, against 47 K for guessing, and by 267 K (50%; +255 K) in 8 of decomposition, or 126 K (24%; +37 K) with graphite, against 86 K. Temperatures outside 50 to 650 °C count as those ends, and without graphite 9 of the 15 precursors didn't decompose below 650 °C. Most of the processes that grew the metal burn the ligands of Ru, Rh or Ir, and none confirms the model's growth from a chloride, or of a silicide or an aluminide. The model also missed our pass mark on published processes for Co, Cu, Ni, Pt, W and four nitrides, with no silicide or aluminide among them. They were listed beforehand, but the model was then changed after runs on closely related cycles, and a few weren't calculated. In rev-vdW-DF2 it grew the metal in 13 of 15 that did (7 if every adsorbate crowds every other, and 4 in RPBE), though two of those were only a Cu precursor's own decomposition. The count stayed at 13 until more of nitrogen's steps were added, which made it 14, but that came after these results had been seen, so the gain is no test. It grew the metal in just 2 of 12 more that had been set aside as poorer tests. It grew a conducting nitride in 2 of 10 that did, and only from 450 °C. Of 28 that gave an oxide, another nitride or nothing, it wrongly grew the conductor in 11 (4 with that crowding), and nothing in 14. With O₂ or O₃ as the only co-reactant, all 12 processes of Co, Cu, Ni and W really gave oxides, but it gave the metal in 7. It was off by a mean 122 K (23% of the absolute temperature; +89 K with its sign) in 11 lowest reported temperatures of growth, most of all on the nitrides, against 79 K for guessing their median. In 11 temperatures of decomposition, many only bounds and none on Cu or Ni, it was off by 264 K (51%; +264 K), or 135 K (26%; +84 K) with graphite, against 66 K. Those figures count as 650 °C the 2 that didn't grow below that, and the 7 that didn't decompose (1 with graphite)."], "members": [{"member": "CoSi(100)", "note": "None up to 923 K in RPBE. Perhaps lower in rev-vdW-DF2, r²SCAN+rVV10 and optB88-vdW. At 525 °C in optB88-vdW the deposit rises in step with the precursor's dose, though the precursor alone deposits almost nothing. That run has only the shared steps, and may crowd the precursor's own O, N or Si differently, so either result may be false. The precursor's carbon has no sink in the model's main runs, so any that stays shuts the face, and limits the growth by assumption. A lack of deposition by the precursor alone, or a window's upper end, is therefore no sign that it's stable. In the other limit, if its carbon can also become graphite with no barrier, which may be too easy, the precursor alone first goes on depositing at 275 °C in rev-vdW-DF2. Only bare C atoms and chains become graphite, so any other fragments can jam the face, and delay that by over 100 K.", "rev-vdW-DF2": 323.0, "r²SCAN+rVV10": 323.0, "optB88-vdW": 323.0}, {"member": "CoSi₂(110)", "note": "None up to 923 K in RPBE. Perhaps lower in rev-vdW-DF2, r²SCAN+rVV10 and optB88-vdW. The precursor's carbon has no sink in the model's main runs, so any that stays shuts the face, and limits the growth by assumption. A lack of deposition by the precursor alone, or a window's upper end, is therefore no sign that it's stable. In the other limit, if its carbon can also become graphite with no barrier, which may be too easy, the precursor alone first goes on depositing at 500 °C in rev-vdW-DF2. Only bare C atoms and chains become graphite, so any other fragments can jam the face, and delay that by over 100 K.", "rev-vdW-DF2": 323.0, "r²SCAN+rVV10": 323.0, "optB88-vdW": 323.0}, {"member": "CoSi₂(111)", "note": "None up to 923 K in RPBE. Perhaps lower in rev-vdW-DF2, r²SCAN+rVV10 and optB88-vdW. Any metal from the precursor by itself grows at this compound face's rates, though it would soon cover the face, so such growth may be false. The precursor's carbon has no sink in the model's main runs, so any that stays shuts the face, and limits the growth by assumption. A lack of deposition by the precursor alone, or a window's upper end, is therefore no sign that it's stable. In the other limit, if its carbon can also become graphite with no barrier, which may be too easy, the precursor alone still stops up to 650 °C in rev-vdW-DF2. Other residues, or fragments that don't reach bare C, can still shut the face, so that is no sign of stability either.", "rev-vdW-DF2": 323.0, "r²SCAN+rVV10": 323.0, "optB88-vdW": 323.0}], "agreement": {"margin": 25.0, "all methods": {"on_each_member's_sign": {"agree": 3, "disagree": 0}, "on_each_pair's_order": {"agree": 0, "disagree": 0, "too_close_to_tell": 3}}, "r²SCAN+rVV10 against rev-vdW-DF2": {"on_each_member's_sign": {"agree": 3, "disagree": 0}, "on_each_pair's_order": {"agree": 0, "disagree": 0, "too_close_to_tell": 3}, "mean_difference": 0.0, "mean_absolute_difference_as_percent_of_the_mean_size": 0.0, "mean_absolute_difference_in_changes_between_members_as_percent_of_their_mean_size": null}, "optB88-vdW against rev-vdW-DF2": {"on_each_member's_sign": {"agree": 3, "disagree": 0}, "on_each_pair's_order": {"agree": 0, "disagree": 0, "too_close_to_tell": 3}, "mean_difference": 0.0, "mean_absolute_difference_as_percent_of_the_mean_size": 0.0, "mean_absolute_difference_in_changes_between_members_as_percent_of_their_mean_size": null}}}, {"quantity": "the lowest temperature at which the precursor by itself goes on depositing if its carbon can also become graphite with no barrier, in K", "methods_and_checks": ["Our own mean-field simulations of thermal ALD on one face of the film, every 25 °C from 50 to 650 °C, with rate constants from plane-wave DFT: rev-vdW-DF2's structures and vibrations, and each functional's single points. Doses are 10 Pa of the precursor for 2 s and 100 Pa of each co-reactant for 10 s. optB88-vdW is close kin to rev-vdW-DF2, and RPBE has no dispersion, which can give a molecule a false barrier to landing. The model has only the film's own surface and buries free carbon only where a quantity says so, so it can miss the decomposition that ends a real window. It assumes that by-products never return, so that an uphill cycle can run, that a dose of Si or B limits itself, and that just one layer of a compound film can react in a cycle, and mixes freely. It also assumes that H and a co-reactant's own species don't crowd the precursor's, though in DFT's layers they do. Many windows rest on that, so a note gives rev-vdW-DF2's value with shared crowding where it differs. Each cycle has its own list of steps, whose choice can change a carbon-bearing precursor's growth hundreds of times, and decide whether there is any. A full layer can jam, since a step's products need their whole size in it, which can give a false lack of growth. Growth can be very sensitive to those sizes: making one residue 7% smaller cut one cycle's a hundredfold, and giving fragments that differ only in H their own sizes, in place of one, moved some onsets by over 200 K, in several functionals alike. Growth counts as the film's where it's near its composition, the precursor doesn't go on depositing with its residues, and no one foreign solid stays favoured, with over one atom a nm² of its foreign elements on the face, through all the doses (in unlimited growth, the precursor's) of the last cycle, or of most of the last ones where they swing. One usually is after some dose, so a real film may be impure. Growth doesn't count as self-limited where a longer dose of the precursor, or of a co-reactant with Al or Zn, was found to raise the deposit steeply, to several layers. All four functionals put every checked deposition from a halide, a carbonyl or RuO4 too far uphill, by about half of its enthalpy's mean size, so a lack of growth, or etching, may be false even where they agree. This model missed our pass mark against published processes (70% of each outcome right, and temperatures within 50 K, better than guessing their median and 75% in order). So did an earlier version, whose cases guided its changes. It ran at its own doses, on flat faces, and is fitted to no case, but wasn't built blind to any. Growth counted, self-limited or not, at any temperature that the paper tried, unless one foreign solid stayed favoured. The figures are rev-vdW-DF2's. Its new cases are too few for a pass. Of 6 processes that grew the metal, it grew it in 3, but all of those are just old cases with one more dose. In 6 that grew an oxide or a nitride, it grew no metal, but nothing else either. For 7 precursors, its temperatures of decomposition were a mean 219 K from the published ones (42% of the absolute temperature; +162 K with its sign), or 120 K (23%; +40 K) if their carbon can become graphite, against 85 K for guessing their median. Many of the published ones are only upper bounds, and one is disputed. On the old cases, which are no test of the changes, it grew the metal in 19 of the 24 that did (RPBE in 4, and rev-vdW-DF2 in 2 if every adsorbate crowds every other), and wrongly in 3 of the 11 that didn't. It was off by 78 K (16%; +58 K) in 18 lowest reported temperatures of growth, against 47 K for guessing, and by 267 K (50%; +255 K) in 8 of decomposition, or 126 K (24%; +37 K) with graphite, against 86 K. Temperatures outside 50 to 650 °C count as those ends, and without graphite 9 of the 15 precursors didn't decompose below 650 °C. Most of the processes that grew the metal burn the ligands of Ru, Rh or Ir, and none confirms the model's growth from a chloride, or of a silicide or an aluminide. The model also missed our pass mark on published processes for Co, Cu, Ni, Pt, W and four nitrides, with no silicide or aluminide among them. They were listed beforehand, but the model was then changed after runs on closely related cycles, and a few weren't calculated. In rev-vdW-DF2 it grew the metal in 13 of 15 that did (7 if every adsorbate crowds every other, and 4 in RPBE), though two of those were only a Cu precursor's own decomposition. The count stayed at 13 until more of nitrogen's steps were added, which made it 14, but that came after these results had been seen, so the gain is no test. It grew the metal in just 2 of 12 more that had been set aside as poorer tests. It grew a conducting nitride in 2 of 10 that did, and only from 450 °C. Of 28 that gave an oxide, another nitride or nothing, it wrongly grew the conductor in 11 (4 with that crowding), and nothing in 14. With O₂ or O₃ as the only co-reactant, all 12 processes of Co, Cu, Ni and W really gave oxides, but it gave the metal in 7. It was off by a mean 122 K (23% of the absolute temperature; +89 K with its sign) in 11 lowest reported temperatures of growth, most of all on the nitrides, against 79 K for guessing their median. In 11 temperatures of decomposition, many only bounds and none on Cu or Ni, it was off by 264 K (51%; +264 K), or 135 K (26%; +84 K) with graphite, against 66 K. Those figures count as 650 °C the 2 that didn't grow below that, and the 7 that didn't decompose (1 with graphite)."], "members": [{"member": "CoSi(100)", "note": "No temperature can be given in RPBE. At 525 °C in optB88-vdW the deposit rises in step with the precursor's dose, though the precursor alone deposits almost nothing. That run has only the shared steps, and may crowd the precursor's own O, N or Si differently, so either result may be false. The precursor's carbon has no sink in the model's main runs, so any that stays shuts the face, and limits the growth by assumption. A lack of deposition by the precursor alone, or a window's upper end, is therefore no sign that it's stable. In the other limit, if its carbon can also become graphite with no barrier, which may be too easy, the precursor alone first goes on depositing at 275 °C in rev-vdW-DF2. Only bare C atoms and chains become graphite, so any other fragments can jam the face, and delay that by over 100 K.", "rev-vdW-DF2": 548.0, "r²SCAN+rVV10": 573.0, "optB88-vdW": 573.0}, {"member": "CoSi₂(110)", "note": "No temperature can be given in RPBE. With shared crowding, none. The precursor's carbon has no sink in the model's main runs, so any that stays shuts the face, and limits the growth by assumption. A lack of deposition by the precursor alone, or a window's upper end, is therefore no sign that it's stable. In the other limit, if its carbon can also become graphite with no barrier, which may be too easy, the precursor alone first goes on depositing at 500 °C in rev-vdW-DF2. Only bare C atoms and chains become graphite, so any other fragments can jam the face, and delay that by over 100 K.", "rev-vdW-DF2": 773.0, "r²SCAN+rVV10": 848.0, "optB88-vdW": 773.0}, {"member": "CoSi₂(111)", "note": "No temperature can be given in rev-vdW-DF2, r²SCAN+rVV10 and RPBE. Any metal from the precursor by itself grows at this compound face's rates, though it would soon cover the face, so such growth may be false. The precursor's carbon has no sink in the model's main runs, so any that stays shuts the face, and limits the growth by assumption. A lack of deposition by the precursor alone, or a window's upper end, is therefore no sign that it's stable. In the other limit, if its carbon can also become graphite with no barrier, which may be too easy, the precursor alone still stops up to 650 °C in rev-vdW-DF2. Other residues, or fragments that don't reach bare C, can still shut the face, so that is no sign of stability either.", "optB88-vdW": 873.0}], "agreement": {"margin": 25.0, "all methods": {"on_each_member's_sign": {"agree": 2, "disagree": 0}, "on_each_pair's_order": {"agree": 1, "disagree": 0}}, "rev-vdW-DF2 against optB88-vdW": {"on_each_member's_sign": {"agree": 2, "disagree": 0}, "on_each_pair's_order": {"agree": 1, "disagree": 0}, "mean_difference": -12.5, "mean_absolute_difference_as_percent_of_the_mean_size": 1.9, "mean_absolute_difference_in_changes_between_members_as_percent_of_their_mean_size": 12.5}, "r²SCAN+rVV10 against optB88-vdW": {"on_each_member's_sign": {"agree": 2, "disagree": 0}, "on_each_pair's_order": {"agree": 1, "disagree": 0}, "mean_difference": 37.5, "mean_absolute_difference_as_percent_of_the_mean_size": 5.6, "mean_absolute_difference_in_changes_between_members_as_percent_of_their_mean_size": 37.5}}}, {"quantity": "the width of the film's window of self-limited growth up to 400 °C, in K (25 for each temperature in it)", "methods_and_checks": ["Our own mean-field simulations of thermal ALD on one face of the film, every 25 °C from 50 to 650 °C, with rate constants from plane-wave DFT: rev-vdW-DF2's structures and vibrations, and each functional's single points. Doses are 10 Pa of the precursor for 2 s and 100 Pa of each co-reactant for 10 s. optB88-vdW is close kin to rev-vdW-DF2, and RPBE has no dispersion, which can give a molecule a false barrier to landing. The model has only the film's own surface and buries free carbon only where a quantity says so, so it can miss the decomposition that ends a real window. It assumes that by-products never return, so that an uphill cycle can run, that a dose of Si or B limits itself, and that just one layer of a compound film can react in a cycle, and mixes freely. It also assumes that H and a co-reactant's own species don't crowd the precursor's, though in DFT's layers they do. Many windows rest on that, so a note gives rev-vdW-DF2's value with shared crowding where it differs. Each cycle has its own list of steps, whose choice can change a carbon-bearing precursor's growth hundreds of times, and decide whether there is any. A full layer can jam, since a step's products need their whole size in it, which can give a false lack of growth. Growth can be very sensitive to those sizes: making one residue 7% smaller cut one cycle's a hundredfold, and giving fragments that differ only in H their own sizes, in place of one, moved some onsets by over 200 K, in several functionals alike. Growth counts as the film's where it's near its composition, the precursor doesn't go on depositing with its residues, and no one foreign solid stays favoured, with over one atom a nm² of its foreign elements on the face, through all the doses (in unlimited growth, the precursor's) of the last cycle, or of most of the last ones where they swing. One usually is after some dose, so a real film may be impure. Growth doesn't count as self-limited where a longer dose of the precursor, or of a co-reactant with Al or Zn, was found to raise the deposit steeply, to several layers. All four functionals put every checked deposition from a halide, a carbonyl or RuO4 too far uphill, by about half of its enthalpy's mean size, so a lack of growth, or etching, may be false even where they agree. This model missed our pass mark against published processes (70% of each outcome right, and temperatures within 50 K, better than guessing their median and 75% in order). So did an earlier version, whose cases guided its changes. It ran at its own doses, on flat faces, and is fitted to no case, but wasn't built blind to any. Growth counted, self-limited or not, at any temperature that the paper tried, unless one foreign solid stayed favoured. The figures are rev-vdW-DF2's. Its new cases are too few for a pass. Of 6 processes that grew the metal, it grew it in 3, but all of those are just old cases with one more dose. In 6 that grew an oxide or a nitride, it grew no metal, but nothing else either. For 7 precursors, its temperatures of decomposition were a mean 219 K from the published ones (42% of the absolute temperature; +162 K with its sign), or 120 K (23%; +40 K) if their carbon can become graphite, against 85 K for guessing their median. Many of the published ones are only upper bounds, and one is disputed. On the old cases, which are no test of the changes, it grew the metal in 19 of the 24 that did (RPBE in 4, and rev-vdW-DF2 in 2 if every adsorbate crowds every other), and wrongly in 3 of the 11 that didn't. It was off by 78 K (16%; +58 K) in 18 lowest reported temperatures of growth, against 47 K for guessing, and by 267 K (50%; +255 K) in 8 of decomposition, or 126 K (24%; +37 K) with graphite, against 86 K. Temperatures outside 50 to 650 °C count as those ends, and without graphite 9 of the 15 precursors didn't decompose below 650 °C. Most of the processes that grew the metal burn the ligands of Ru, Rh or Ir, and none confirms the model's growth from a chloride, or of a silicide or an aluminide. The model also missed our pass mark on published processes for Co, Cu, Ni, Pt, W and four nitrides, with no silicide or aluminide among them. They were listed beforehand, but the model was then changed after runs on closely related cycles, and a few weren't calculated. In rev-vdW-DF2 it grew the metal in 13 of 15 that did (7 if every adsorbate crowds every other, and 4 in RPBE), though two of those were only a Cu precursor's own decomposition. The count stayed at 13 until more of nitrogen's steps were added, which made it 14, but that came after these results had been seen, so the gain is no test. It grew the metal in just 2 of 12 more that had been set aside as poorer tests. It grew a conducting nitride in 2 of 10 that did, and only from 450 °C. Of 28 that gave an oxide, another nitride or nothing, it wrongly grew the conductor in 11 (4 with that crowding), and nothing in 14. With O₂ or O₃ as the only co-reactant, all 12 processes of Co, Cu, Ni and W really gave oxides, but it gave the metal in 7. It was off by a mean 122 K (23% of the absolute temperature; +89 K with its sign) in 11 lowest reported temperatures of growth, most of all on the nitrides, against 79 K for guessing their median. In 11 temperatures of decomposition, many only bounds and none on Cu or Ni, it was off by 264 K (51%; +264 K), or 135 K (26%; +84 K) with graphite, against 66 K. Those figures count as 650 °C the 2 that didn't grow below that, and the 7 that didn't decompose (1 with graphite)."], "members": [{"member": "CoSi(100)", "note": "At 525 °C in optB88-vdW the deposit rises in step with the precursor's dose, though the precursor alone deposits almost nothing. That run has only the shared steps, and may crowd the precursor's own O, N or Si differently, so either result may be false. The precursor's carbon has no sink in the model's main runs, so any that stays shuts the face, and limits the growth by assumption. A lack of deposition by the precursor alone, or a window's upper end, is therefore no sign that it's stable. In the other limit, if its carbon can also become graphite with no barrier, which may be too easy, the precursor alone first goes on depositing at 275 °C in rev-vdW-DF2. Only bare C atoms and chains become graphite, so any other fragments can jam the face, and delay that by over 100 K. Growth counts as self-limited at 575 to 600 °C in optB88-vdW, but may not be saturated, since at up to 100 K less the deposit rises steeply with a longer dose.", "rev-vdW-DF2": 0.0, "r²SCAN+rVV10": 0.0, "optB88-vdW": 0.0, "RPBE": 0.0}, {"member": "CoSi₂(110)", "note": "The precursor's carbon has no sink in the model's main runs, so any that stays shuts the face, and limits the growth by assumption. A lack of deposition by the precursor alone, or a window's upper end, is therefore no sign that it's stable. In the other limit, if its carbon can also become graphite with no barrier, which may be too easy, the precursor alone first goes on depositing at 500 °C in rev-vdW-DF2. Only bare C atoms and chains become graphite, so any other fragments can jam the face, and delay that by over 100 K. Near or below the simulated amounts of SiCl*, DFT's layers rebuild the face or react, so their saturation is unsure, and a real face may go on reacting.", "rev-vdW-DF2": 0.0, "r²SCAN+rVV10": 0.0, "optB88-vdW": 0.0, "RPBE": 0.0}, {"member": "CoSi₂(111)", "note": "Any metal from the precursor by itself grows at this compound face's rates, though it would soon cover the face, so such growth may be false. The precursor's carbon has no sink in the model's main runs, so any that stays shuts the face, and limits the growth by assumption. A lack of deposition by the precursor alone, or a window's upper end, is therefore no sign that it's stable. In the other limit, if its carbon can also become graphite with no barrier, which may be too easy, the precursor alone still stops up to 650 °C in rev-vdW-DF2. Other residues, or fragments that don't reach bare C, can still shut the face, so that is no sign of stability either.", "rev-vdW-DF2": 0.0, "r²SCAN+rVV10": 0.0, "optB88-vdW": 0.0, "RPBE": 0.0}], "agreement": {"margin": 25.0, "all methods but RPBE": {"on_each_member's_sign": {"agree": 0, "disagree": 0, "too_close_to_tell": 3}, "on_each_pair's_order": {"agree": 0, "disagree": 0, "too_close_to_tell": 3}}, "all methods": {"on_each_member's_sign": {"agree": 0, "disagree": 0, "too_close_to_tell": 3}, "on_each_pair's_order": {"agree": 0, "disagree": 0, "too_close_to_tell": 3}}, "r²SCAN+rVV10 against rev-vdW-DF2": {"on_each_member's_sign": {"agree": 0, "disagree": 0, "too_close_to_tell": 3}, "on_each_pair's_order": {"agree": 0, "disagree": 0, "too_close_to_tell": 3}, "mean_difference": 0.0, "mean_absolute_difference_as_percent_of_the_mean_size": null, "mean_absolute_difference_in_changes_between_members_as_percent_of_their_mean_size": null}, "optB88-vdW against rev-vdW-DF2": {"on_each_member's_sign": {"agree": 0, "disagree": 0, "too_close_to_tell": 3}, "on_each_pair's_order": {"agree": 0, "disagree": 0, "too_close_to_tell": 3}, "mean_difference": 0.0, "mean_absolute_difference_as_percent_of_the_mean_size": null, "mean_absolute_difference_in_changes_between_members_as_percent_of_their_mean_size": null}, "RPBE against rev-vdW-DF2": {"on_each_member's_sign": {"agree": 0, "disagree": 0, "too_close_to_tell": 3}, "on_each_pair's_order": {"agree": 0, "disagree": 0, "too_close_to_tell": 3}, "mean_difference": 0.0, "mean_absolute_difference_as_percent_of_the_mean_size": null, "mean_absolute_difference_in_changes_between_members_as_percent_of_their_mean_size": null}}}]}